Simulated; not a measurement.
{"formula": "Y2TaIr3", "space_group": "P6_3/mmc", "property": "orbital make-up of the electronic states", "method": {"name": "r²SCAN, with Löwdin's projections of the states", "program": "our DFT code", "known_error": "In our tests on 61 crystals, our DFT code and VASP agreed within 0.05 eV on a centre and 1 point on a share nine times in ten, but another choice of orbitals often changes a share by 10 to 60% of itself, and typically moves a centre by 0.1 eV, or by 0.3 for an early metal's d and 0.7 for a metal's p."}, "notes": ["Our DFT code projects the states on free atoms' orbitals, made orthogonal by Löwdin's method, and our own script averages over energy, so counts and shares are approximate.", "A shell's centre is the mean energy of the middle 80% of its filled states, over all its element's atoms, and its marks are the means around their 10% and 90% points. Its count includes its share of the bonds, so a formally empty shell has one too.", "Energies are from the Fermi level, and states are counted down to −12 eV, or −17 for Y 4d and Ta 5d. A shell may have gaps between its marks, so its centre is a mean and needn't be a level. Weight in a distant band can pull a mark far out, and the centre too.", "Densities of states are of both spins, and are converged to about 5%, except beside narrow peaks and in dips. Those at the Fermi level are averaged over about 0.1 eV, so beside a steep edge they take in its tail.", "The rest of the states lies in shells that aren't named, such as most elements' outer s, or in no orbital, as between the atoms. Most metals' empty p shells aren't projected on, so their neighbours' counts and shares take in part of that weight.", "The d shell of Y is wide enough to take in part of the neighbours' states, so its weight in the filled states and at the Fermi level can be too high.", "These states are calculated without spin–orbit coupling, which would split Ir 5d and Ta 5d."], "values": {"filled_shells": {"Y 4d": {"electrons_per_atom": 2.1, "centre_eV": -2.72, "lower_mark_eV": -5.2, "upper_mark_eV": -0.5}, "Ta 5d": {"electrons_per_atom": 3.9, "centre_eV": -2.94, "lower_mark_eV": -5.1, "upper_mark_eV": -0.5}, "Ir 5d": {"electrons_per_atom": 7.9, "centre_eV": -3.16, "lower_mark_eV": -4.9, "upper_mark_eV": -1.2}}, "states_at_the_fermi_level_per_eV_per_atom": 0.63, "mean_states_per_eV_per_atom_in_ranges_from_the_fermi_level": {"−1.5 to 0 eV": 0.74, "−0.3 to 0 eV": 0.56, "0 to 0.3 eV": 0.64, "0 to 1.5 eV": 0.63}, "shares_at_the_fermi_level_percent": {"Ir 5d": 33, "Y 4d": 28, "Ta 5d": 22, "the rest": 18}, "states_at_the_fermi_level_per_eV_per_atom_of_its_element": {"Y 4d": 0.53, "Ta 5d": 0.81, "Ir 5d": 0.41}}, "structure": {"cell": {"a": 5.612, "c": 8.235}, "sites": [["Y", "4f", "1/3", "2/3", 0.0627], ["Ta", "2a", 0, 0, 0], ["Ir", "6h", 0.8274, 0.6548, 0.25]], "relaxed_in": "r²SCAN", "starting_structure": "a guess, made by putting other elements into another crystal's structure, and relaxing or resizing it with learned potentials"}, "ground_state": {"method": "r²SCAN", "program": "our DFT code", "energy_above_hull_meV_per_atom": 0, "magnetic_order": "none"}, "notes_on_the_results": {"notes": ["Within 1.5 eV of the Fermi level the density of states, per eV and atom and averaged over about 0.1 eV, is highest (1.25) at +1.45 eV. Within 1.5 eV of the Fermi level it is lowest (0.32) at +0.90 eV."]}, "run_times": {"this_property": ["Our DFT code, r²SCAN single point with density of states (12 atoms, 245 k-points, 1,568-point k-mesh for the density of states): 15 s on 16 vCPUs (AMD EPYC)."]}}